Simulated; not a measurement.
{"material": "Pca2₁ CoAsS(120) on C2/m AlWO₄(20-1)", "family": "junctions of semiconductors and insulators", "design": {"substrate": "AlWO4", "film": "CoAsS", "fit": 1}, "method": "One abrupt interface between two stoichiometric slabs in vacuum, at 0 K, with the film strained to the substrate. Indices are on the axes of each space group's standard setting. Each crystal was relaxed beforehand in r²SCAN+rVV10 in VASP. The learned potential PET-MAD ranked its faces and endings, and with D3 chose the arrangement, and but for magnetic metals and some other magnets set the film's thinning and inner displacements and each slab's far face, which DFT holds as they are. r²SCAN+rVV10 in our DFT code (PAW, 480 eV, dipole correction) relaxed up to 6 Å on each side of the interface, and the same atoms of each slab alone, for up to three pairs of endings. The values are those of the pair with the highest work of separation less the cost of its two cuts, which is the potential's less what the bare slabs gain in DFT. Band edges are those of the unstrained bulk crystals in HSE06, plus any spin–orbit shift from r²SCAN in VASP, lined up by the atoms' potentials in each slab's middle, and followed to the interface along any field there.", "check_against_measurements": {"summary": "The valence offsets were compared with published measurements on 103 pairs, whatever face was measured, and the conduction offsets on 40, many of them derived from measured gaps. They were 0.91 and 0.93 eV off (root mean square). Half of the valence offsets were within 0.38 eV, but 19 missed by over 1 eV, and the worst by 3.9 eV. Sorted afterwards, those with a face that is said to be made neutral by a partly filled plane, or with a warning of a field, did no better than predicting no change, and those with a gap of over 6 eV were about 1.2 eV off. The work and the dipole are unchecked. About a fifth of the library was added after this comparison: most of its magnets, ordered alloys and semimetals, every crystal of over 24 atoms, and those with Pr, Nd or a noble gas.", "properties": {"valence offset": {"bar": "missed, with a mean error in a change of 0.92 eV, against a bar of 0.35 and 1.76 for predicting no change", "least_change_taken_as_resolved": "0.95 eV"}, "conduction offset": {"bar": "missed, with a mean error in a change of 0.70 eV, against a bar of 0.35 and 1.42 for predicting no change", "least_change_taken_as_resolved": "0.95 eV"}}}, "warnings": ["Nothing tests how far the two crystals would react in time, or whether this interface could be grown. Other faces, endings or oxygen contents can give very different values."], "caution": "Some of these results are doubtful; see the notes after them.", "substrate": {"formula": "AlWO4", "space_group": "C2/m", "lattice_lengths_A": [9.084, 5.71, 4.547], "face": "(20-1)", "cells_in_the_ending": 1, "outer_planes_before_relaxing": "O₂, Al₂W₂O₄ at 1.5 Å, O₂ at 2.9 Å", "on_the_relaxed_bare_face": "each element's outermost atom lies at a depth of 0.0 Å for O, 1.4 Å for W and 1.5 Å for Al", "hse06_gap_eV": 2.33, "r2scan_rvv10_gap_without_spin_orbit_coupling_eV": 1.41, "spin_orbit_coupling_included": true, "bare_ionisation_energy_eV": 7.6, "bare_electron_affinity_eV": 5.27}, "film": {"formula": "CoAsS", "space_group": "Pca2_1", "lattice_lengths_A": [5.544, 5.55, 5.539], "face": "(120)", "cells_in_the_ending": 1, "outer_planes_before_relaxing": "CoS, As₂S at 0.6 Å, Co₂ at 1.5 Å, As₂S₂ at 2.5 Å (the cut goes through a plane of CoAs₂S₂, and leaves it partly filled, with CoS)", "on_the_relaxed_bare_face": "each element's outermost atom lies at a depth of 0.0 Å for S, 0.4 Å for Co and 0.5 Å for As", "note": "The lattice lengths are the unstrained crystal's, and the bare levels the strained film's.", "hse06_gap_eV": 1.78, "r2scan_rvv10_gap_without_spin_orbit_coupling_eV": 1.12, "spin_orbit_coupling_included": true, "bare_ionisation_energy_eV": 5.75, "bare_electron_affinity_eV": 3.97}, "fit": "1 cell of CoAsS(120) on 2 of AlWO₄(20-1), with [001] along [010], in 71.9 Å² and 276 atoms; the film is strained by +3.1% and +1.6% in the plane and −0.9% along its normal", "values": {"valence_offset_eV": 0.75, "conduction_offset_eV": 0.2, "work_of_separation_J_per_m2": 0.61, "shortest_distance_across_A": 1.86, "interface_dipole_eV": -1.1, "alignment": "staggered (type II), with the lower conduction edge in AlWO₄ and the higher valence edge in CoAsS"}, "standard_errors": {}, "definitions": {"valence_offset_eV": "The film's valence edge less the substrate's.", "conduction_offset_eV": "The film's conduction edge less the substrate's.", "work_of_separation_J_per_m2": "The energy to part the interface into two relaxed slabs, with the film still strained.", "shortest_distance_across_A": "The shortest distance between an atom of the substrate and one of the film.", "interface_dipole_eV": "How far joining raises the film's levels against the substrate's, from where a common vacuum level puts them."}, "search": ["the learned potential PET-MAD, with D3's dispersion, relaxed 32 placings, and has a work of separation of 0.56 J/m² for this one", "AlWO₄ ends, before relaxing and in one cell of its face, in O₂, Al₂W₂O₄ at 1.5 Å, O₂ at 2.9 Å", "CoAsS ends, before relaxing and in one cell of its face, in CoS, As₂S at 0.6 Å, Co₂ at 1.5 Å, As₂S₂ at 2.5 Å (the cut goes through a plane of CoAs₂S₂, and leaves it partly filled, with CoS)"], "other_endings": [], "bonding": "shortest distance across 1.86 Å (As–O, the film's atom first); contacts within 1.17 times their covalent radii and 0.7 Å of both atoms' shortest: As–O 1.4 per nm² at 1.86 Å, Co–O 1.4 per nm² at 1.94 Å", "structure": {"cell_A": [[5.71, 0.0, 0.0], [0.0, 12.6, 0.0], [0.0, 0.0, 60.48]], "symbols": "O O Al O O W W O O Al O O O O Al O O W W O O Al O O O O Al O O W W O O Al O O O O Al O O W W O O Al O O O O Al O O W W O O Al O O O O Al O O W W O O Al O O O O Al O O W W O O Al O O O O Al O O W W O O Al O O O O Al O O W W O O Al O O O O Al O O W W O O Al O O O O Al O O W W O O Al O O O O Al O O W W O O Al O O O O Al O O W W O O Al O O O O Al O O W W O O Al O O S Co As As S Co Co S As S As Co Co As S As S Co Co S As S As Co Co As S As S Co Co S As S As Co Co As S As S Co Co S As S As Co Co As S As S Co Co S As S As Co Co As S As S Co Co S As S As Co Co As S As S Co Co S As S As Co Co As S As S Co Co S As S As Co Co As S As S Co Co S As As Co S", "substrate_atoms": 168, "positions_from_the_learned_potential_A": [[2.86, 6.33, 7.13], [5.71, 6.24, 7.38], [5.71, 3.15, 8.7], [4.25, 4.3, 8.5], [1.46, 4.3, 8.5], [4.19, 6.26, 8.52], [1.53, 6.26, 8.52], [4.3, 1.93, 8.5], [1.41, 1.94, 8.5], [2.85, 3.08, 8.86], [5.71, 6.3, 9.87], [2.85, 6.25, 10.0], [5.71, 3.16, 10.48], [2.86, 3.11, 10.65], [2.85, 0.03, 11.8], [1.39, 1.23, 11.89], [4.32, 1.22, 11.89], [1.3, 3.13, 11.96], [4.41, 3.13, 11.96], [4.31, 5.04, 11.9], [1.4, 5.04, 11.9], [2.85, 6.24, 12.01], [2.85, 3.15, 13.24], [5.71, 3.11, 13.43], [2.85, 0.01, 13.73], [2.85, 6.27, 13.92], [2.85, 3.17, 15.11], [1.41, 4.39, 15.21], [4.3, 4.39, 15.21], [1.3, 6.29, 15.22], [4.41, 6.29, 15.22], [1.45, 1.89, 15.22], [4.26, 1.89, 15.22], [5.71, 3.11, 15.32], [2.85, 6.3, 16.52], [5.71, 6.27, 16.71], [2.85, 3.16, 17.01], [5.71, 3.13, 17.2], [5.71, 0.02, 18.39], [4.26, 1.24, 18.49], [1.45, 1.24, 18.49], [4.16, 3.14, 18.49], [1.55, 3.14, 18.49], [1.45, 5.04, 18.5], [4.26, 5.04, 18.5], [5.71, 6.26, 18.6], [5.71, 3.15, 19.79], [2.85, 3.12, 19.98], [5.71, 0.01, 20.28], [5.71, 6.28, 20.47], [5.71, 3.17, 21.66], [4.26, 4.39, 21.76], [1.45, 4.39, 21.76], [4.16, 6.29, 21.77], [1.55, 6.29, 21.77], [4.3, 1.89, 21.77], [1.41, 1.89, 21.77], [2.85, 3.11, 21.87], [2.85, 0.01, 23.07], [2.85, 6.27, 23.26], [5.71, 3.17, 23.56], [2.85, 3.13, 23.75], [2.86, 0.04, 24.99], [1.4, 1.24, 25.09], [4.31, 1.24, 25.09], [1.3, 3.15, 25.02], [4.41, 3.15, 25.02], [4.31, 5.05, 25.09], [1.39, 5.06, 25.08], [2.85, 6.26, 25.17], [2.85, 3.17, 26.33], [0.01, 3.11, 26.5], [2.86, 0.01, 26.98], [2.83, 6.34, 27.09], [2.87, 3.21, 28.13], [1.4, 4.36, 28.48], [4.32, 4.4, 28.28], [1.25, 6.34, 28.37], [4.43, 6.33, 28.38], [1.49, 1.97, 28.43], [4.26, 1.98, 28.44], [0.01, 3.11, 28.27], [0.01, 0.05, 29.62], [5.69, 6.1, 29.89], [0.0, 0.03, 7.13], [2.85, 12.54, 7.38], [2.85, 9.45, 8.7], [1.39, 10.6, 8.5], [4.32, 10.61, 8.5], [1.33, 12.56, 8.52], [4.38, 12.56, 8.52], [1.45, 8.23, 8.5], [4.26, 8.24, 8.5], [5.71, 9.38, 8.86], [2.85, 12.6, 9.87], [5.71, 12.55, 10.0], [2.85, 9.46, 10.48], [0.0, 9.41, 10.65], [5.71, 6.33, 11.8], [4.24, 7.53, 11.89], [1.47, 7.52, 11.89], [4.15, 9.43, 11.96], [1.56, 9.43, 11.96], [1.46, 11.34, 11.9], [4.25, 11.34, 11.9], [5.71, 12.54, 12.01], [5.71, 9.45, 13.24], [2.85, 9.41, 13.43], [5.71, 6.31, 13.73], [5.71, 12.57, 13.92], [5.71, 9.47, 15.11], [4.26, 10.69, 15.21], [1.45, 10.69, 15.21], [4.16, 12.59, 15.22], [1.55, 12.59, 15.22], [4.3, 8.19, 15.22], [1.41, 8.19, 15.22], [2.85, 9.41, 15.32], [5.71, 12.6, 16.52], [2.85, 12.57, 16.71], [5.71, 9.46, 17.01], [2.85, 9.43, 17.2], [2.85, 6.32, 18.39], [1.41, 7.54, 18.49], [4.3, 7.54, 18.49], [1.3, 9.44, 18.49], [4.41, 9.44, 18.49], [4.3, 11.34, 18.5], [1.41, 11.34, 18.5], [2.85, 12.56, 18.6], [2.85, 9.45, 19.79], [5.71, 9.42, 19.98], [2.85, 6.31, 20.28], [2.85, 12.58, 20.47], [2.85, 9.47, 21.66], [1.41, 10.69, 21.76], [4.3, 10.69, 21.76], [1.3, 12.59, 21.77], [4.41, 12.59, 21.77], [1.45, 8.19, 21.77], [4.26, 8.19, 21.77], [5.71, 9.41, 21.87], [5.71, 6.31, 23.07], [5.71, 12.57, 23.26], [2.85, 9.47, 23.56], [5.71, 9.43, 23.75], [5.71, 6.34, 24.94], [4.24, 7.55, 25.06], [1.46, 7.55, 25.06], [4.15, 9.45, 25.04], [1.56, 9.45, 25.04], [1.47, 11.35, 25.1], [4.25, 11.35, 25.1], [0.0, 12.56, 25.19], [0.0, 9.46, 26.36], [2.85, 9.4, 26.54], [5.7, 6.38, 26.87], [0.01, 12.58, 27.11], [5.7, 9.52, 28.15], [4.26, 10.66, 28.5], [1.44, 10.65, 28.5], [4.18, 0.02, 28.47], [1.54, 0.02, 28.46], [4.32, 8.27, 28.55], [1.36, 8.27, 28.54], [2.85, 9.43, 28.36], [2.83, 6.31, 29.72], [2.86, 0.04, 29.88], [1.07, 4.44, 53.35], [3.09, 3.79, 52.94], [5.16, 2.78, 52.67], [5.13, 0.21, 52.85], [3.96, 5.76, 52.72], [0.26, 5.96, 51.88], [3.27, 12.6, 51.61], [1.01, 0.15, 51.11], [2.47, 6.46, 51.07], [1.09, 9.5, 50.94], [2.44, 3.25, 50.87], [3.12, 8.7, 50.59], [0.3, 2.33, 50.53], [5.33, 7.77, 50.46], [3.88, 1.51, 50.28], [5.33, 4.55, 50.23], [3.91, 10.85, 50.4], [0.33, 11.14, 49.54], [3.16, 4.88, 49.34], [1.02, 5.17, 48.53], [2.52, 11.45, 48.6], [1.01, 1.95, 48.46], [2.48, 8.25, 48.47], [3.18, 1.12, 48.22], [0.32, 7.32, 48.17], [5.37, 0.14, 47.93], [3.87, 6.49, 47.92], [5.36, 9.58, 47.88], [3.86, 3.3, 47.83], [0.32, 3.58, 47.03], [3.18, 9.89, 46.92], [1.0, 10.18, 46.1], [2.5, 3.89, 46.09], [1.0, 6.99, 46.03], [2.5, 0.7, 46.03], [3.18, 6.15, 45.78], [0.32, 12.35, 45.71], [5.35, 5.2, 45.46], [3.86, 11.52, 45.46], [5.35, 2.01, 45.4], [3.86, 8.32, 45.39], [0.32, 8.61, 44.57], [3.18, 2.33, 44.46], [1.0, 2.61, 43.64], [2.5, 8.93, 43.63], [1.0, 12.03, 43.57], [2.5, 5.73, 43.57], [3.18, 11.19, 43.32], [0.32, 4.79, 43.25], [5.35, 10.24, 43.0], [3.86, 3.95, 43.0], [5.35, 7.05, 42.94], [3.86, 0.76, 42.93], [0.32, 1.05, 42.11], [3.18, 7.37, 42.0], [1.0, 7.65, 41.18], [2.5, 1.37, 41.18], [1.0, 4.47, 41.11], [2.5, 10.77, 41.11], [3.18, 3.63, 40.86], [0.32, 9.83, 40.79], [5.35, 2.68, 40.54], [3.86, 8.99, 40.54], [5.35, 12.09, 40.48], [3.86, 5.8, 40.47], [0.32, 6.09, 39.65], [3.18, 12.4, 39.54], [1.0, 0.09, 38.72], [2.5, 6.4, 38.72], [1.0, 9.5, 38.65], [2.5, 3.21, 38.65], [3.18, 8.67, 38.4], [0.32, 2.26, 38.33], [5.35, 7.72, 38.08], [3.86, 1.43, 38.08], [5.35, 4.53, 38.02], [3.86, 10.84, 38.02], [0.32, 11.13, 37.19], [3.18, 4.84, 37.08], [1.0, 5.13, 36.27], [2.5, 11.43, 36.25], [1.01, 1.93, 36.2], [2.5, 8.26, 36.17], [3.16, 1.09, 35.96], [0.33, 7.29, 35.86], [5.32, 0.16, 35.67], [3.86, 6.47, 35.58], [5.35, 9.55, 35.54], [3.87, 3.26, 35.6], [0.3, 3.55, 34.78], [3.18, 9.88, 34.61], [1.04, 10.21, 33.8], [2.47, 3.85, 33.9], [1.05, 6.96, 33.72], [2.44, 0.59, 33.71], [3.2, 6.13, 33.44], [0.24, 12.28, 33.55], [5.35, 5.17, 33.19], [3.91, 11.5, 33.19], [5.29, 1.9, 33.13], [3.89, 8.32, 32.94], [0.45, 8.62, 32.48], [3.09, 2.33, 32.34], [1.05, 2.57, 31.5], [2.32, 8.96, 31.39], [2.5, 5.39, 31.34], [0.33, 4.57, 31.08], [3.93, 3.68, 30.9]], "relaxed_positions_A": [[2.86, 6.33, 7.13], [5.71, 6.24, 7.38], [5.71, 3.15, 8.7], [4.25, 4.3, 8.5], [1.46, 4.3, 8.5], [4.19, 6.26, 8.52], [1.53, 6.26, 8.52], [4.3, 1.93, 8.5], [1.41, 1.94, 8.5], [2.85, 3.08, 8.86], [5.71, 6.3, 9.87], [2.85, 6.25, 10.0], [5.71, 3.16, 10.48], [2.86, 3.11, 10.65], [2.85, 0.03, 11.8], [1.39, 1.23, 11.89], [4.32, 1.22, 11.89], [1.3, 3.13, 11.96], [4.41, 3.13, 11.96], [4.31, 5.04, 11.9], [1.4, 5.04, 11.9], [2.85, 6.24, 12.01], [2.85, 3.15, 13.24], [5.71, 3.11, 13.43], [2.85, 0.01, 13.73], [2.85, 6.27, 13.92], [2.85, 3.17, 15.11], [1.41, 4.39, 15.21], [4.3, 4.39, 15.21], [1.3, 6.29, 15.22], [4.41, 6.29, 15.22], [1.45, 1.89, 15.22], [4.26, 1.89, 15.22], [5.71, 3.11, 15.32], [2.85, 6.3, 16.52], [5.71, 6.27, 16.71], [2.85, 3.16, 17.01], [5.71, 3.13, 17.2], [5.71, 0.02, 18.39], [4.26, 1.24, 18.49], [1.45, 1.24, 18.49], [4.16, 3.14, 18.49], [1.55, 3.14, 18.49], [1.45, 5.04, 18.5], [4.26, 5.04, 18.5], [5.71, 6.26, 18.6], [5.71, 3.15, 19.79], [2.85, 3.12, 19.98], [5.71, 0.01, 20.28], [5.71, 6.28, 20.47], [5.71, 3.17, 21.66], [4.26, 4.39, 21.76], [1.45, 4.39, 21.76], [4.16, 6.29, 21.77], [1.55, 6.29, 21.77], [4.3, 1.89, 21.77], [1.41, 1.89, 21.77], [2.85, 3.11, 21.87], [2.85, 0.01, 23.07], [2.85, 6.27, 23.26], [5.71, 3.17, 23.56], [2.85, 3.13, 23.75], [2.86, 0.03, 25.0], [1.41, 1.24, 25.07], [4.3, 1.25, 25.07], [1.3, 3.15, 25.02], [4.41, 3.15, 25.02], [4.3, 5.05, 25.07], [1.4, 5.05, 25.07], [2.85, 6.27, 25.19], [2.85, 3.17, 26.31], [0.01, 3.12, 26.49], [2.87, 0.02, 26.97], [2.83, 6.33, 27.08], [2.87, 3.17, 28.12], [1.41, 4.33, 28.48], [4.32, 4.37, 28.29], [1.23, 6.3, 28.37], [4.45, 6.29, 28.39], [1.48, 1.94, 28.39], [4.28, 1.95, 28.41], [0.02, 3.08, 28.26], [0.01, -0.02, 29.66], [5.68, 6.1, 29.94], [0.0, 0.03, 7.13], [2.85, 12.54, 7.38], [2.85, 9.45, 8.7], [1.39, 10.6, 8.5], [4.32, 10.61, 8.5], [1.33, 12.56, 8.52], [4.38, 12.56, 8.52], [1.45, 8.23, 8.5], [4.26, 8.24, 8.5], [5.71, 9.38, 8.86], [2.85, 12.6, 9.87], [5.71, 12.55, 10.0], [2.85, 9.46, 10.48], [0.0, 9.41, 10.65], [5.71, 6.33, 11.8], [4.24, 7.53, 11.89], [1.47, 7.52, 11.89], [4.15, 9.43, 11.96], [1.56, 9.43, 11.96], [1.46, 11.34, 11.9], [4.25, 11.34, 11.9], [5.71, 12.54, 12.01], [5.71, 9.45, 13.24], [2.85, 9.41, 13.43], [5.71, 6.31, 13.73], [5.71, 12.57, 13.92], [5.71, 9.47, 15.11], [4.26, 10.69, 15.21], [1.45, 10.69, 15.21], [4.16, 12.59, 15.22], [1.55, 12.59, 15.22], [4.3, 8.19, 15.22], [1.41, 8.19, 15.22], [2.85, 9.41, 15.32], [5.71, 12.6, 16.52], [2.85, 12.57, 16.71], [5.71, 9.46, 17.01], [2.85, 9.43, 17.2], [2.85, 6.32, 18.39], [1.41, 7.54, 18.49], [4.3, 7.54, 18.49], [1.3, 9.44, 18.49], [4.41, 9.44, 18.49], [4.3, 11.34, 18.5], [1.41, 11.34, 18.5], [2.85, 12.56, 18.6], [2.85, 9.45, 19.79], [5.71, 9.42, 19.98], [2.85, 6.31, 20.28], [2.85, 12.58, 20.47], [2.85, 9.47, 21.66], [1.41, 10.69, 21.76], [4.3, 10.69, 21.76], [1.3, 12.59, 21.77], [4.41, 12.59, 21.77], [1.45, 8.19, 21.77], [4.26, 8.19, 21.77], [5.71, 9.41, 21.87], [5.71, 6.31, 23.07], [5.71, 12.57, 23.26], [2.85, 9.47, 23.56], [5.71, 9.43, 23.75], [5.71, 6.33, 24.95], [4.26, 7.55, 25.05], [1.45, 7.55, 25.05], [4.15, 9.45, 25.04], [1.56, 9.45, 25.04], [1.46, 11.35, 25.09], [4.26, 11.35, 25.09], [0.0, 12.57, 25.22], [-0.0, 9.46, 26.35], [2.85, 9.4, 26.54], [5.7, 6.36, 26.85], [0.01, 12.58, 27.11], [5.7, 9.48, 28.16], [4.26, 10.64, 28.51], [1.45, 10.63, 28.5], [4.17, -0.02, 28.48], [1.56, -0.01, 28.48], [4.32, 8.25, 28.54], [1.36, 8.24, 28.53], [2.85, 9.39, 28.35], [2.83, 6.29, 29.73], [2.87, 0.21, 29.92], [1.06, 4.4, 53.38], [3.08, 3.75, 52.97], [5.15, 2.74, 52.7], [5.12, 0.17, 52.87], [3.94, 5.72, 52.75], [0.25, 5.92, 51.9], [3.26, 12.56, 51.63], [1.0, 0.11, 51.13], [2.46, 6.42, 51.1], [1.08, 9.46, 50.97], [2.43, 3.21, 50.9], [3.11, 8.66, 50.62], [0.29, 2.29, 50.56], [5.32, 7.73, 50.49], [3.86, 1.47, 50.3], [5.31, 4.51, 50.25], [3.9, 10.81, 50.43], [0.32, 11.1, 49.56], [3.15, 4.84, 49.36], [1.01, 5.13, 48.55], [2.51, 11.41, 48.63], [1.0, 1.9, 48.48], [2.47, 8.21, 48.49], [3.17, 1.08, 48.24], [0.3, 7.28, 48.19], [5.35, 0.1, 47.95], [3.86, 6.45, 47.94], [5.35, 9.54, 47.91], [3.85, 3.26, 47.86], [0.31, 3.53, 47.06], [3.16, 9.85, 46.94], [0.99, 10.14, 46.12], [2.49, 3.85, 46.12], [0.99, 6.95, 46.06], [2.49, 0.65, 46.06], [3.17, 6.11, 45.81], [0.31, 12.31, 45.73], [5.34, 5.16, 45.48], [3.84, 11.47, 45.48], [5.34, 1.97, 45.42], [3.84, 8.28, 45.42], [0.31, 8.57, 44.6], [3.16, 2.29, 44.48], [0.99, 2.57, 43.66], [2.49, 8.89, 43.66], [0.99, 11.99, 43.6], [2.49, 5.69, 43.6], [3.17, 11.15, 43.35], [0.31, 4.75, 43.27], [5.34, 10.2, 43.02], [3.84, 3.91, 43.02], [5.34, 7.01, 42.96], [3.84, 0.72, 42.96], [0.31, 1.01, 42.14], [3.16, 7.32, 42.02], [0.99, 7.61, 41.2], [2.49, 1.33, 41.2], [0.99, 4.42, 41.14], [2.49, 10.73, 41.14], [3.17, 3.59, 40.89], [0.31, 9.79, 40.82], [5.34, 2.64, 40.56], [3.84, 8.95, 40.56], [5.34, 12.05, 40.5], [3.84, 5.76, 40.5], [0.31, 6.05, 39.68], [3.16, 12.36, 39.56], [0.99, 0.05, 38.74], [2.49, 6.36, 38.74], [0.99, 9.46, 38.68], [2.49, 3.17, 38.68], [3.17, 8.63, 38.43], [0.31, 2.22, 38.36], [5.34, 7.68, 38.1], [3.84, 1.39, 38.1], [5.34, 4.49, 38.04], [3.84, 10.8, 38.04], [0.31, 11.09, 37.22], [3.16, 4.8, 37.1], [0.98, 5.08, 36.29], [2.5, 11.39, 36.28], [0.98, 1.88, 36.22], [2.48, 8.22, 36.2], [3.15, 1.04, 35.97], [0.31, 7.25, 35.88], [5.31, 0.11, 35.68], [3.84, 6.43, 35.61], [5.34, 9.52, 35.57], [3.85, 3.22, 35.6], [0.29, 3.5, 34.78], [3.17, 9.84, 34.64], [1.03, 10.18, 33.83], [2.47, 3.8, 33.9], [1.02, 6.91, 33.74], [2.45, 0.55, 33.72], [3.2, 6.09, 33.45], [0.24, 12.27, 33.56], [5.35, 5.13, 33.2], [3.92, 11.45, 33.2], [5.3, 1.87, 33.12], [3.86, 8.28, 33.0], [0.41, 8.58, 32.56], [3.09, 2.29, 32.33], [1.05, 2.58, 31.48], [2.26, 8.85, 31.43], [2.51, 5.4, 31.33], [0.33, 4.58, 31.09], [3.93, 3.68, 30.91]], "largest_force_eV_per_A": 0.08}, "notes_on_the_results": {"warnings": ["Alone, the slab of AlWO₄ has states deep in its gap, as a face that isn't fully reconstructed does. Its bare levels, the dipole and the work may therefore be far from a real surface's, and so may the line-up where the crystals hardly bond.", "The slab of CoAsS carries a field, by which its levels are put 0.13 eV lower at the interface than in its middle. The values are less sure for that.", "Alone, the slab of CoAsS has states deep in its gap, as a face that isn't fully reconstructed does. Its bare levels, the dipole and the work may therefore be far from a real surface's, and so may the line-up where the crystals hardly bond.", "The joined cell has next to no gap in r²SCAN, so the offsets depend on how the states there are filled."]}, "run_times": ["structure search with the learned potential PET-MAD and D3 (276 atoms): 992 s on 16 vCPUs (AMD EPYC).", "r²SCAN+rVV10 potentials and edges of a bulk crystal in our DFT code, 2 runs (12 atoms): 7 to 11 s each on 16 vCPUs (Intel Xeon).", "HSE06 band edges of a bulk crystal in our DFT code, 2 runs (12 atoms): 13 to 16 s each on 16 vCPUs (AMD EPYC).", "r²SCAN+rVV10 relaxation of a slab in our DFT code, 3 runs (108 to 276 atoms): 390 to 3,612 s each on 16 vCPUs (AMD EPYC, Intel Xeon).", "r²SCAN+rVV10 single point of a slab in our DFT code, 3 runs (108 to 276 atoms): 103 to 513 s each on 16 vCPUs (AMD EPYC)."]}